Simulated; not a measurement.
{"formula": "CmIr3P", "space_group": "I4mm", "property": "Bader charges", "method": {"name": "r²SCAN, with Bader's analysis of the density", "program": "our DFT code", "known_error": "In our tests on over 100 crystals, our DFT code's and VASP's mean charges of an element differed by 0.01 e in the median, and by about 0.3 e at most, in perchlorates, where our DFT code's match a calculation with all the electrons."}, "notes": ["Sites are numbered by element in the order of the structure's list, and are given only where an element's atoms differ by 0.05 e or more.", "A Bader charge is not an oxidation state: in a salt it's usually smaller, and in an alloy it also counts how the atoms share the space.", "Our own script averages the atoms' charges, and gives any maximum of the density on a bond between two like atoms of a non-metal or metalloid to those atoms.", "Electrons between the atoms, as in an electride, count as an atom's unless the density has a maximum there.", "The values leave out spin–orbit coupling.", "The remaining notes are on the crystal's structure and ground state.", "Nearly all the compounds of Cm from which the hull is built are copies of like elements' compounds, so a missing competing phase is likelier than usual.", "r²SCAN can choose the wrong magnetic order in a metal."], "caution": "The crystal's structure or ground state is in some doubt; see the notes after the results.", "structure": {"cell": {"a": 3.996, "c": 10.562}, "sites": [["Cm", "2a", 0, 0, 0], ["Ir", "2a", 0, 0, 0.4194], ["Ir", "4b", 0, 0.5, 0.2452], ["P", "2a", 0, 0, 0.6308]], "relaxed_in": "r²SCAN", "starting_structure": "a guess, made by putting other elements into another crystal's structure, with its cell estimated from like compounds, by learned potentials and a fit to DFT's volumes"}, "values": {"mean_charges_e": {"Cm": 1.59, "Ir": -0.55, "P": 0.07}, "charges_of_unlike_sites_e": {"Ir1": -0.75, "Ir2": -0.45}, "mean_basin_volumes_Å3": {"Cm": 17.6, "Ir": 18.2, "P": 12.1}}, "ground_state": {"method": "r²SCAN", "program": "our DFT code", "energy_above_hull_meV_per_atom": 0, "magnetic_order": "ferromagnetic", "kind_of_order_is_decided_in_this_method": false}, "notes_on_the_results": {"notes": ["The remaining notes are on the crystal's structure and ground state.", "The magnetic order is undecided, since the lowest states are too close to rank with confidence."]}, "run_times": {"this_property": ["Our DFT code, r²SCAN single point with Bader charges (5 atoms, 1,176 k-points, spin-polarised): 44 s on 4 vCPUs (AMD EPYC)."]}}